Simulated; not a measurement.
{"property": "wetting of a surface by a metal: the energies of its first pseudomorphic layers", "metal": "Ag", "substrate": "bare cubic TaN(100)", "series": ["Whole layers on bare cubic TaN(100), by the metal", "Whole layers of Ag, by the substrate"], "slab": "The slab was cut from the bulk crystal, with 3 atomic layers. The lowest is held at the bulk's places. Its cell has 6 atoms. Real cubic TaN has vacancies. A wider cell of this perfect, thin slab distorts, and gains about 0.17 eV for each top Ta, which this cell can't. It's soft, so the methods can differ widely on it. ", "method": "Plane-wave PAW DFT, with a dipole correction, a 15×15 k-mesh and 0.15 eV of Gaussian smearing, from which the energies are extrapolated to none. r²SCAN+rVV10 (cutoff 510 eV) chose the structures. PBEsol (510 eV), rev-vdW-DF2 (510 eV) and RPBE (510 eV) relaxed those again wherever they give a value, with no wider search. All are on r²SCAN+rVV10's lattice. In the DFT code each final energy had a search for lower electronic states with collinear spins, which doesn't try every magnetic order. There is no spin–orbit, zero-point or thermal term, and no vibrations were calculated. The free atom is in each method's lowest state, which needn't be the real atom's.", "search": "Each layer has one atom in the face's smallest cell. It was relaxed from several symmetric places on each of the lowest stacks so far. Each method then relaxed the best again from a shifted start with no symmetry, while the other places may be saddles. Each unslid stack that led in a method was also begun with the slab's free planes slid, with and without the buckling that goes with that, and the other methods also began from the lowest unslid stack. The face's smallest cell allows nothing with a longer period, such as a slightly denser or looser layer, a dislocation, a ripple, or an alloy or antiferromagnetic order within a layer, any of which could lie lower. The clean face is unreconstructed too, which favours wetting where the real one reconstructs.", "definitions": "A layer's energy is the best stack's with it less the best without it, for each atom, over the unstrained bulk metal. If the first is negative, a whole layer is lower than large islands on this bare surface, so the metal wets it in equilibrium. If it's positive, this pseudomorphic layer alone doesn't wet.", "known_errors": "This method missed our own mark against measurements. In r²SCAN+rVV10 the first layer's sign gave the observed growth in 29 of 35 pairs, and wrongly said 'wets' in 1 and 'does not wet' in 5, while guessing that metals alone are wetted gets 29. Most of the latter misses are cobalt's. Real growth needn't be in equilibrium, and no nitride or carbide was among those pairs. On twelve of their own faces, metals' layers, which should be zero, were within 0.04 eV of it (about 1% of their cohesive energies). The smallest cell can hold a layer that isn't stable. ", "doubts": ["Some of these results are doubtful; see the notes after them."], "layers'_energies_over_the_bulk_metal_eV": {"layer 1": {"r²SCAN+rVV10": 0.47, "PBEsol": 0.53, "rev-vdW-DF2": 0.38, "RPBE": 0.32}, "layer 2": {"r²SCAN+rVV10": 0.0, "PBEsol": 0.0, "rev-vdW-DF2": 0.05, "RPBE": 0.01}, "layer 3": {"r²SCAN+rVV10": -0.05, "PBEsol": -0.01, "rev-vdW-DF2": -0.01, "RPBE": -0.03}}, "agreement_on_the_sign": {"layer 1": "all 4 methods agree", "layer 2": "too close to tell, as a value is within 0.04 eV of zero", "layer 3": "too close to tell, as a value is within 0.04 eV of zero"}, "first_layer's_change_of_the_surface_energy_J_per_m2": {"r²SCAN+rVV10": 0.78, "PBEsol": 0.89, "rev-vdW-DF2": 0.63, "RPBE": 0.53}, "first_layer's_binding_against_free_atoms_eV": {"r²SCAN+rVV10": 2.7, "PBEsol": 2.56, "rev-vdW-DF2": 2.39, "RPBE": 1.7}, "free_atom's_unpaired_electrons": {"r²SCAN+rVV10": 1.0, "PBEsol": 1.0, "rev-vdW-DF2": 1.0, "RPBE": 1.0}, "bulk_metal_cohesive_energy_eV": {"r²SCAN+rVV10": 3.17, "PBEsol": 3.09, "rev-vdW-DF2": 2.77, "RPBE": 2.02}, "in_r²SCAN+rVV10": {"surface_cell_ang": [[3.102, 0.0], [0.0, 3.102]], "bulk_metal": "fcc, with a = 4.077 Å", "principal_strains_of_the_layers_percent": {"against its own fcc (100)": [7.6, 7.6], "against bcc (100) at the same volume per atom": [-4.1, -4.1]}, "clean_slab": {"work_function_eV": 3.38}, "with 1 layer": {"neighbours_beneath_from_the_first_layer_up": ["1 N at 2.61 Å and 1 Ta at 2.91 Å, and straight above N at a depth of 7.00 Å"], "bader_charges_from_the_first_layer_up_e": [-0.22], "Hirshfeld_moments_from_the_first_layer_up_muB": [0.0], "top_layer's_d_band_centre_within_-10_to_8_eV_of_the_Fermi_level_eV": -4.09, "work_function_eV": 4.48, "atoms_ang": ["Ta 0.000 0.000 2.000", "N 1.551 1.551 2.000", "N 0.464 0.464 4.647", "Ta 1.990 1.990 4.214", "Ta 0.328 0.328 6.751", "N 1.961 1.961 6.430", "Ag 1.638 1.638 8.996"]}, "with 2 layers": {"neighbours_beneath_from_the_first_layer_up": ["1 N at 2.50 Å, and straight above N at a depth of 2.50 Å", "4 Ag at 2.78 Å, and straight above Ta at a depth of 3.88 Å"], "bader_charges_from_the_first_layer_up_e": [-0.16, 0.0], "Hirshfeld_moments_from_the_first_layer_up_muB": [0.0, 0.0], "top_layer's_d_band_centre_within_-10_to_8_eV_of_the_Fermi_level_eV": -4.14, "work_function_eV": 4.26, "atoms_ang": ["Ta 0.000 0.000 2.000", "N 1.551 1.551 2.000", "N 0.411 0.411 4.651", "Ta 1.949 1.949 4.196", "Ta 0.366 0.366 6.771", "N 1.945 1.945 6.450", "Ag 1.893 1.893 8.951", "Ag 3.445 3.445 10.655"]}, "with 3 layers": {"neighbours_beneath_from_the_first_layer_up": ["1 N at 2.45 Å, and straight above N at a depth of 2.45 Å", "1 Ag at 2.79 Å, 2 Ag at 2.81 Å and 1 Ag at 2.82 Å, and straight above Ta at a depth of 3.90 Å", "4 Ag at 2.81 Å, and straight above Ag at a depth of 3.51 Å"], "bader_charges_from_the_first_layer_up_e": [-0.18, 0.03, -0.01], "Hirshfeld_moments_from_the_first_layer_up_muB": [0.0, 0.0, 0.0], "top_layer's_d_band_centre_within_-10_to_8_eV_of_the_Fermi_level_eV": -4.26, "work_function_eV": 4.04, "atoms_ang": ["Ta 0.000 0.000 2.000", "N 1.551 1.551 2.000", "N 0.437 0.437 4.693", "Ta 1.979 1.979 4.212", "Ta 0.358 0.358 6.786", "N 1.948 1.948 6.489", "Ag 1.870 1.870 8.938", "Ag 3.432 3.432 10.690", "Ag 4.986 4.986 12.448"]}}, "notes_on_the_results": {"doubts": ["With the stack of 1, a layer moved from r²SCAN+rVV10's structure by 1.4 Å in PBEsol and 1.4 Å in rev-vdW-DF2, so that energy is of another structure, which also affects any that is counted from it.", "With the stack of 2, a layer moved from r²SCAN+rVV10's structure by 0.6 Å in PBEsol, 0.6 Å in rev-vdW-DF2 and 0.9 Å in RPBE, so that energy is of another structure, which also affects any that is counted from it.", "With the stack of 3, a layer moved from r²SCAN+rVV10's structure by 0.6 Å in PBEsol and 0.6 Å in rev-vdW-DF2, so that energy is of another structure, which also affects any that is counted from it.", "Under the stack of 1 an atom of the substrate moved by 0.8 Å in r²SCAN+rVV10 and 0.9 Å in RPBE, so the energy there includes a change of the substrate itself.", "Under the stack of 2 an atom of the substrate moved by 0.8 Å in r²SCAN+rVV10, so the energy there includes a change of the substrate itself.", "Under the stack of 3 an atom of the substrate moved by 0.8 Å in r²SCAN+rVV10 and 0.9 Å in RPBE, so the energy there includes a change of the substrate itself."]}, "run_times": ["r²SCAN+rVV10 relaxation of a clean slab (6 atoms): 105 s on 16 vCPUs (AMD EPYC).", "r²SCAN+rVV10 relaxation of whole layers, with the search for lower states, in the DFT code, 24 runs (7 to 9 atoms): 79 to 500 s each on 8 vCPUs (AMD EPYC, Intel Xeon).", "r²SCAN+rVV10 relaxation of whole layers from a shifted start, with no symmetry, in the DFT code, 7 runs (7 to 9 atoms): 64 to 198 s each on 8 vCPUs (AMD EPYC, Intel Xeon).", "PBEsol relaxation of a clean slab, 2 runs (6 atoms): 7 to 44 s each on 16 vCPUs (AMD EPYC).", "PBEsol relaxation of whole layers, with the search for lower states, in the DFT code, 15 runs (7 to 9 atoms): 51 to 252 s each on 8 vCPUs (AMD EPYC, Intel Xeon).", "PBEsol relaxation of whole layers from a shifted start, with no symmetry, in the DFT code, 6 runs (7 to 9 atoms): 31 to 200 s each on 8 vCPUs (AMD EPYC, Intel Xeon).", "rev-vdW-DF2 relaxation of a clean slab, 2 runs (6 atoms): 9 to 40 s each on 16 vCPUs (AMD EPYC).", "rev-vdW-DF2 relaxation of whole layers, with the search for lower states, in the DFT code, 12 runs (7 to 9 atoms): 60 to 387 s each on 8 vCPUs (AMD EPYC, Intel Xeon).", "rev-vdW-DF2 relaxation of whole layers from a shifted start, with no symmetry, in the DFT code, 6 runs (7 to 9 atoms): 32 to 145 s each on 8 vCPUs (AMD EPYC, Intel Xeon).", "RPBE relaxation of a clean slab, 2 runs (6 atoms): 10 to 50 s each on 16 vCPUs (AMD EPYC).", "RPBE relaxation of whole layers, with the search for lower states, in the DFT code, 12 runs (7 to 9 atoms): 56 to 444 s each on 8 vCPUs (AMD EPYC, Intel Xeon).", "RPBE relaxation of whole layers from a shifted start, with no symmetry, in the DFT code, 6 runs (7 to 9 atoms): 28 to 158 s each on 8 vCPUs (AMD EPYC, Intel Xeon).", "r²SCAN+rVV10 single point of a clean slab, with the search for lower states, in the DFT code (6 atoms): 117 s on 16 vCPUs (AMD EPYC).", "r²SCAN+rVV10 states of a free atom in the DFT code (1 atoms): 31 s on 8 vCPUs (AMD EPYC).", "r²SCAN+rVV10 relaxation of a bulk metal in the DFT code (1 atoms): 9 s on 8 vCPUs (AMD EPYC).", "PBEsol single point of a clean slab, with the search for lower states, in the DFT code (6 atoms): 31 s on 16 vCPUs (AMD EPYC).", "PBEsol states of a free atom in the DFT code (1 atoms): 12 s on 8 vCPUs (AMD EPYC).", "PBEsol relaxation of a bulk metal in the DFT code (1 atoms): 8 s on 8 vCPUs (AMD EPYC).", "rev-vdW-DF2 single point of a clean slab, with the search for lower states, in the DFT code (6 atoms): 46 s on 16 vCPUs (AMD EPYC).", "rev-vdW-DF2 states of a free atom in the DFT code (1 atoms): 23 s on 8 vCPUs (AMD EPYC).", "rev-vdW-DF2 relaxation of a bulk metal in the DFT code (1 atoms): 9 s on 8 vCPUs (AMD EPYC).", "RPBE single point of a clean slab, with the search for lower states, in the DFT code (6 atoms): 33 s on 16 vCPUs (AMD EPYC).", "RPBE states of a free atom in the DFT code (1 atoms): 11 s on 8 vCPUs (AMD EPYC).", "RPBE relaxation of a bulk metal in the DFT code (1 atoms): 8 s on 8 vCPUs (AMD EPYC)."]}